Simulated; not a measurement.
{"property": "how strain changes a point defect's energies", "host": "4H-SiC", "formula": "SiC", "defect": "As on a site of Si paired with an interstitial H", "symbol": "As_Si–H_i", "method": "Plane-wave PAW DFT, in a supercell of 160 sites with one k-point away from Γ, Gaussian smearing of 0.01 eV and no symmetry, at 0 K and without vibrations, dispersion or spin–orbit coupling. Each charge starts from its own lowest site, structure and spin, which a search of many sites, rebonded shapes and random moves had found in r²SCAN and HSE06, without strain and with an older build. HSE06 relaxed the atoms to 0.005 eV/Å without strain, and to 0.01 at each strain of the series. DD-r²SCAN and r²SCAN each moved the atoms again, without strain. Each method has its own lattice and elastic constants, and its cutoff's middle is 510 eV in HSE06, 570 eV in DD-r²SCAN and 570 eV in r²SCAN. DD-r²SCAN is a dielectric-dependent global hybrid on r²SCAN, whose 15.1% of exact exchange is the inverse of r²SCAN's optical permittivity. G₀W₀ gives only the slope of the host's gap, on r²SCAN's orbitals and lattice and among 6×6×2 k-points. Each relaxed cell was searched for lower electronic states. A strained one starts from the unstrained structure and magnetic order, so another form may come lower under strain. Dipoles come from the stress less the perfect supercell's, averaged over the defect's own symmetry. Charged formation energies have Kumagai and Oba's correction, with r²SCAN's static permittivity and its slope in the strain. Their dipoles take the band edge's own slope, in place of the program's estimated offset.", "known_error": "Against measurements, and as a share of their mean size, HSE06 missed the volumes of 12 dopants in Si, Ge, GaAs and diamond by 20% on average, the pressure shifts of 16 levels in Si, Ge, GaAs and InP by 19%, and the traceless dipoles of 6 defects in Si and diamond by 26%, with every clear sign right. Most of those levels' shifts are largely the band's own. No other host was checked, and so no oxide or nitride.", "definitions": "Strain and stress are positive in tension. The conventional cell's a lies along x and its b in the plane of x and y, and tensors are listed as xx, yy, zz, yz, xz and xy. The elastic dipole is minus the formation energy's slope in the strain, with the atoms' chemical potentials fixed. The relaxation volume is that energy's slope in the pressure, where 1 Å³ is 6.24 meV/GPa. It's the crystal's change of volume at a fixed number of sites. An atom's listed neighbours are only its nearest, and may leave out bonds that are over about a tenth longer. A charged defect's values depend on where its electrons go, and have the Fermi level tied to the valence band's top unless they name the conduction band. Where a strain splits either edge, dipoles and slopes take its mean, while the series takes the highest valence state and the lowest conduction one. Under biaxial strain the crystal is a film on the named plane with a free face, and under uniaxial stress a bar along the named direction with free sides, both by linear elasticity. Slopes are for the printed orientation under each equivalent plane or direction. The series takes at each sign the one that lowers the energy most, as if the defect could turn. Each charge is oriented and turned by itself, so the difference of two charges' printed slopes needn't be a level's. The values hold only for the printed form and its copies under the host's symmetry. Any form on an unlike site or along an unlike bond (basal instead of along c, or the reverse) wasn't strained, though it can lie close in energy and have slopes of the other sign.", "notes": ["At the charge +2: In the search this pair lay above its separated parts at every Fermi level, so it isn't bound, and would last only while they can't move."], "host_crystal": {"space_group": "P6_3mc", "a_b_c_Å": {"HSE06": [3.073, 3.073, 10.056], "DD-r²SCAN": [3.069, 3.069, 10.048], "r²SCAN": [3.078, 3.078, 10.077]}, "volume_per_atom_Å3": {"HSE06": 10.28, "DD-r²SCAN": 10.25, "r²SCAN": 10.33}, "bulk_modulus_GPa": {"HSE06": 232, "DD-r²SCAN": 235, "r²SCAN": 227}, "elastic_constants_in_HSE06_GPa": {"C11": 528, "C12": 115, "C13": 57, "C33": 577, "C44": 171, "C66": 207}, "band_gap_eV": {"HSE06": 3.15, "DD-r²SCAN": 3.51, "r²SCAN": 2.61}, "gap_under_pressure_meV_per_GPa": {"HSE06": 2.3, "DD-r²SCAN": 3.0, "r²SCAN": 2.3, "G₀W₀": 4.4}, "dipole_to_add_per_unit_charge_for_the_conduction_band_in_HSE06_eV": [-2.6, -2.6, 6.8, 0.0, 0.0, 0.0]}, "states": [{"charge": 2, "net_spin_μB": 0, "structure_in_HSE06": {"point_group_within_0.1_Å": "1", "in_words": "One H lies between the sites, with 1 C at 1.11 Å. One As has 4 C at 1.91 to 1.94 Å, and lies on a site of Si, which in the perfect crystal has 4 neighbours at a mean 1.89 Å.", "nearest_atoms_Å": ["H 1.08 -0.35 0.87", "As -1.08 0.35 -0.87", "C 1.94 0.35 0.99", "C -1.07 -1.46 -1.50", "C 0.48 1.26 -1.51", "C -2.64 1.25 -1.50", "C -1.07 0.35 1.07"]}, "Bader_charges_and_volumes_in_HSE06": "H +0.08 e and 2.5 Å³; As +1.45 e and 11.0 Å³; the perfect host's C -2.86 e and 16.3 Å³; the perfect host's Si +2.86 e and 4.3 Å³", "elastic_dipole_eV": {"HSE06": [7.3, 9.6, 1.1, -1.1, -0.6, -2.8], "DD-r²SCAN": [7.4, 9.8, 1.2, -1.2, -0.5, -2.9], "r²SCAN": [7.9, 10.2, 1.5, -1.2, -0.5, -2.8]}, "relaxation_volume_Å3": {"HSE06": 4.1, "DD-r²SCAN": 4.2, "r²SCAN": 4.6}, "relaxation_volume_with_the_Fermi_level_at_the_conduction_band_Å3": {"HSE06": 4.8, "DD-r²SCAN": 5.1, "r²SCAN": 5.3}, "slopes_of_the_formation_energy": {"meV_per_%_of_biaxial_strain": {"(0 0 1)": {"HSE06": -167, "DD-r²SCAN": -170, "r²SCAN": -179}}, "meV_per_%_of_strain_under_uniaxial_stress": {"[1 0 0]": {"HSE06": -52, "DD-r²SCAN": -54, "r²SCAN": -58}, "[1 1 0]": {"HSE06": -44, "DD-r²SCAN": -45, "r²SCAN": -49}, "[0 1 0]": {"HSE06": -103, "DD-r²SCAN": -105, "r²SCAN": -108}}}}, {"charge": 0, "net_spin_μB": 0, "structure_in_HSE06": {"point_group_within_0.1_Å": "m", "in_words": "One H lies between the sites, with 3 Si at 1.79 to 1.81 Å and 1 As at 1.89 Å. One As has 1 H at 1.89 Å and 4 C at 1.92 to 1.95 Å, and lies on a site of Si, which in the perfect crystal has 4 neighbours at a mean 1.88 Å.", "nearest_atoms_Å": ["As 0.00 -0.89 -0.32", "H 0.00 0.89 0.32", "Si 0.00 0.88 2.11", "Si 1.48 1.73 -0.30", "Si -1.48 1.73 -0.30", "C -1.59 -0.05 -1.00", "C 1.59 -0.04 -1.00", "C 0.00 -0.97 1.60", "C 0.00 -2.73 -0.97"]}, "Bader_charges_and_volumes_in_HSE06": "H -0.69 e and 4.2 Å³; As +1.53 e and 10.2 Å³", "elastic_dipole_eV": {"HSE06": [5.5, 7.3, 6.4, 0.5, 0.0, 0.0], "DD-r²SCAN": [5.5, 7.5, 6.5, 0.6, 0.0, 0.0], "r²SCAN": [5.6, 7.5, 6.6, 0.5, 0.0, 0.0]}, "relaxation_volume_Å3": {"HSE06": 4.4, "DD-r²SCAN": 4.4, "r²SCAN": 4.6}, "slopes_of_the_formation_energy": {"meV_per_%_of_biaxial_strain": {"(0 0 1)": {"HSE06": -115, "DD-r²SCAN": -118, "r²SCAN": -120}}, "meV_per_%_of_strain_under_uniaxial_stress": {"[1 0 0]": {"HSE06": -34, "DD-r²SCAN": -35, "r²SCAN": -37}, "[1 1 0], [0 1 0]": {"HSE06": -51, "DD-r²SCAN": -53, "r²SCAN": -54}}}}], "levels": [{"transition": "(+2/0)", "notes": ["These charges' lowest forms are different centres, on unlike sites. So this level and its shifts hold only if the defect can move from one to the other."], "above_the_valence_band_eV": {"HSE06": 1.37, "DD-r²SCAN": 1.49, "r²SCAN": 0.95}, "growth_of_its_distance_from_the_valence_band_meV_per_GPa": {"HSE06": 1, "DD-r²SCAN": 1, "r²SCAN": 0}, "growth_of_its_distance_from_the_conduction_band_meV_per_GPa": {"HSE06": 1, "DD-r²SCAN": 2, "r²SCAN": 2}}], "agreement_of_the_methods": "Each of the defect's volumes and slopes has 3 methods. Of the 10 that aren't close to zero, they agree on every sign, and their range is a median 7% of the largest size.", "series_in_HSE06": {"hydrostatic_pressure": {"volume_change_%": [-1.5, 0.0, 1.5], "pressure_GPa": [3.6, 0.0, -3.38], "band_gap_eV": [3.153, 3.146, 3.138], "charge_+2": {"change_in_formation_energy_meV": [91, 0, -89], "the_same_at_the_conduction_band_meV": [105, 0, -105], "mean_distance_from_H_to_its_1_nearest_C_Å": [1.111, 1.112, 1.113], "mean_distance_from_As_to_its_4_nearest_C_Å": [1.913, 1.922, 1.932]}, "charge_0": {"change_in_formation_energy_meV": [97, 0, -94], "mean_distance_from_H_to_its_3_nearest_Si_Å": [1.793, 1.802, 1.81], "mean_distance_from_As_to_its_1_nearest_H_Å": [1.882, 1.889, 1.897]}, "(+2/0)_between_different_centres_above_the_valence_band_eV": [1.374, 1.371, 1.368]}, "biaxial_strain_on_(0 0 1)": {"strain_%": [-2.0, -1.0, 0.0, 1.0, 2.0], "stress_GPa": [-13.7, -6.58, 0.0, 6.06, 11.62], "volume_change_per_unit_strain": 1.8, "band_gap_eV": [2.986, 3.073, 3.146, 3.145, 3.042], "rise_of_the_valence_top_beyond_its_mean_slope_meV": [13, 3, 0, 64, 161], "charge_+2": {"change_in_formation_energy_meV": [358, 172, 0, -43, -36], "the_same_at_the_conduction_band_meV": [38, 26, 0, -45, -244], "mean_distance_from_H_to_its_1_nearest_C_Å": [1.108, 1.11, 1.112, 1.113, 1.112], "mean_distance_from_As_to_its_4_nearest_C_Å": [1.9, 1.911, 1.922, 1.934, 1.945]}, "charge_0": {"change_in_formation_energy_meV": [225, 114, 0, -117, -236], "mean_distance_from_H_to_its_3_nearest_Si_Å": [1.788, 1.795, 1.802, 1.809, 1.817], "mean_distance_from_As_to_its_1_nearest_H_Å": [1.85, 1.87, 1.889, 1.909, 1.929]}, "(+2/0)_between_different_centres_above_the_valence_band_eV": [1.304, 1.341, 1.371, 1.334, 1.27]}, "uniaxial_stress_along_[1 0 0]_unless_another_is_named": {"strain_%": [-1.0, 0.0, 1.0], "stress_GPa": [-5.12, 0.0, 4.87], "volume_change_per_unit_strain": 0.71, "band_gap_eV": [3.04, 3.146, 3.069], "rise_of_the_valence_top_beyond_its_mean_slope_meV": [55, 0, 50], "charge_+2": {"direction": ["[1 1 0]", null, "[0 1 0]"], "change_in_formation_energy_meV": [151, 0, -4], "the_same_at_the_conduction_band_meV": [-61, 0, -159], "mean_distance_from_H_to_its_1_nearest_C_Å": [1.111, 1.112, 1.111], "mean_distance_from_As_to_its_4_nearest_C_Å": [1.918, 1.922, 1.927]}, "charge_0": {"direction": ["[1 0 0]", null, "[1 1 0]"], "change_in_formation_energy_meV": [33, 0, -51], "mean_distance_from_H_to_its_3_nearest_Si_Å": [1.794, 1.802, 1.802], "mean_distance_from_As_to_its_1_nearest_H_Å": [1.898, 1.889, 1.905]}, "(+2/0)_between_different_centres_above_the_valence_band_eV": [1.312, 1.371, 1.348]}}, "run_times": ["HSE06 relaxation and search for lower states of the perfect supercell, in the DFT code (160 atoms): 21 s on one H100.", "HSE06 relaxation and search for lower states, in the DFT code, 2 runs (161 atoms): 23 to 24 s each on one H200.", "HSE06 relaxations and searches for lower states under strain of the perfect supercell, in the DFT code, 5 runs (160 atoms): 33 to 60 s each on one H200.", "HSE06 relaxations and searches for lower states under strain, in the DFT code, 2 runs (161 atoms): 128 to 140 s each on one H200.", "DD-r²SCAN relaxation and search for lower states of the perfect supercell, in the DFT code (160 atoms): 26 s on one H100.", "DD-r²SCAN relaxation and search for lower states, in the DFT code, 2 runs (161 atoms): 29 to 30 s each on one H200.", "r²SCAN relaxation and search for lower states of the perfect supercell, in the DFT code (160 atoms): 89 s on 8 vCPUs (AMD EPYC).", "r²SCAN relaxation and search for lower states, in the DFT code, 2 runs (161 atoms): 75 to 85 s each on 8 vCPUs (AMD EPYC)."]}